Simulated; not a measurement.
{"series": "Wet etching by OH⁻, with 3 further water molecules: SiF₂ in a ring of O and SiH₂", "what_changes": "the ring's size", "about": "These values are gathered from the members' own records, and the series may have further members that aren't given here. A pair of members is compared in the methods that have both. The methods disagree on it if two put it in opposite orders, each by more than any stated margin, and it's otherwise too close to tell if one is within that margin. Signs are counted likewise. A percentage is null where the mean size is within the margin. Agreement between methods doesn't show that they're right.", "quantities": [{"quantity": "the free-energy barrier at 25 °C, in kJ/mol, as the largest rise from the separate reactants, their complex or an intermediate", "methods_and_checks": ["Each cluster is a free molecule, whose name gives the bond that breaks after a dash, or as atoms 1 and 2 of its SMILES, and one step's rate isn't a film's etch rate. The functionals' values are def2-TZVPD single points by PySCF 2.15.1, in SMD water unless another continuum is named, on B3LYP-D4's structures, which a learned potential proposed, and with B3LYP-D4's vibrations. Any CCSD(T) is Psi4 1.11's DLPNO, with MP2's correction to the basis limit and ωB97M-V's solvation. The separate reactants are the cluster alone, and the etchant with its waters, each at 1 mol/L but for water, which is pure. Every method's barrier is along the path whose top is the lowest found by ωB97M-V, though it may start from a minimum beside that path, and every method's highest free energy is on that same path, which needn't be the lowest by the other methods. These calculations missed their check against measurements. ωB97M-V's barriers are 13 kJ/mol (17%) off on average for molecules in water, and order 49 of 53 clearly different pairs rightly, but its differences are about as far off as the measured ones are large. Against films' etch rates it's 27 kJ/mol (30%) off for Si, Ge and their compounds, and 44 (54%) too low for metals' oxides. It orders only 24 of 35 clear pairs of films rightly, and wrongly makes nitride faster than silica in dilute HF, and Ge slower than Si in H₂O₂.", "Water's own path also runs in such a bath, so a barrier above water's doesn't mean that this etchant slows the step."], "members": [{"member": "SiF₂–O in the ring SiF₂O(SiH₂O)", "note": "Associative. Its record lists a doubt.", "ωB97M-V": 36.1, "PBE0-D3(BJ)": 37.0, "r²SCAN-D4": 33.0, "LC-ωPBE-D3(BJ)": 38.5, "CCSD(T)": 37.8, "ωB97M-V in C-PCM": 41.0}, {"member": "SiF₂–O in the ring SiF₂O(SiH₂O)₂", "note": "Associative.", "ωB97M-V": 37.3, "PBE0-D3(BJ)": 34.5, "r²SCAN-D4": 28.6, "LC-ωPBE-D3(BJ)": 42.1, "ωB97M-V in C-PCM": 29.7}, {"member": "SiF₂–O in the ring SiF₂O(SiH₂O)₃", "note": "Associative.", "ωB97M-V": 66.3, "PBE0-D3(BJ)": 56.8, "r²SCAN-D4": 55.6, "LC-ωPBE-D3(BJ)": 67.7, "ωB97M-V in C-PCM": 59.8}, {"member": "SiF₂–O in the ring SiF₂O(SiH₂O)₄", "note": "Associative.", "ωB97M-V": 66.3, "PBE0-D3(BJ)": 56.1, "r²SCAN-D4": 55.1, "LC-ωPBE-D3(BJ)": 65.4, "ωB97M-V in C-PCM": 59.1}], "agreement": {"margin": 4.0, "all methods": {"on_each_member's_sign": {"agree": 4, "disagree": 0}, "on_each_pair's_order": {"agree": 4, "disagree": 0, "too_close_to_tell": 2}}, "PBE0-D3(BJ) against ωB97M-V": {"on_each_member's_sign": {"agree": 4, "disagree": 0}, "on_each_pair's_order": {"agree": 4, "disagree": 0, "too_close_to_tell": 2}, "mean_difference": -5.4, "mean_absolute_difference_as_percent_of_the_mean_size": 11.4, "mean_absolute_difference_in_changes_between_members_as_percent_of_their_mean_size": 33.4}, "r²SCAN-D4 against ωB97M-V": {"on_each_member's_sign": {"agree": 4, "disagree": 0}, "on_each_pair's_order": {"agree": 4, "disagree": 0, "too_close_to_tell": 2}, "mean_difference": -8.42, "mean_absolute_difference_as_percent_of_the_mean_size": 16.4, "mean_absolute_difference_in_changes_between_members_as_percent_of_their_mean_size": 22.0}, "LC-ωPBE-D3(BJ) against ωB97M-V": {"on_each_member's_sign": {"agree": 4, "disagree": 0}, "on_each_pair's_order": {"agree": 4, "disagree": 0, "too_close_to_tell": 2}, "mean_difference": 1.93, "mean_absolute_difference_as_percent_of_the_mean_size": 4.6, "mean_absolute_difference_in_changes_between_members_as_percent_of_their_mean_size": 15.1}, "ωB97M-V in C-PCM against ωB97M-V": {"on_each_member's_sign": {"agree": 4, "disagree": 0}, "on_each_pair's_order": {"agree": 4, "disagree": 0, "too_close_to_tell": 2}, "mean_difference": -4.1, "mean_absolute_difference_as_percent_of_the_mean_size": 12.7, "mean_absolute_difference_in_changes_between_members_as_percent_of_their_mean_size": 31.9}}}, {"quantity": "the path's highest free energy above the separate reactants at 25 °C, in kJ/mol", "methods_and_checks": ["Each cluster is a free molecule, whose name gives the bond that breaks after a dash, or as atoms 1 and 2 of its SMILES, and one step's rate isn't a film's etch rate. The functionals' values are def2-TZVPD single points by PySCF 2.15.1, in SMD water unless another continuum is named, on B3LYP-D4's structures, which a learned potential proposed, and with B3LYP-D4's vibrations. Any CCSD(T) is Psi4 1.11's DLPNO, with MP2's correction to the basis limit and ωB97M-V's solvation. The separate reactants are the cluster alone, and the etchant with its waters, each at 1 mol/L but for water, which is pure. Every method's barrier is along the path whose top is the lowest found by ωB97M-V, though it may start from a minimum beside that path, and every method's highest free energy is on that same path, which needn't be the lowest by the other methods. These calculations missed their check against measurements. ωB97M-V's barriers are 13 kJ/mol (17%) off on average for molecules in water, and order 49 of 53 clearly different pairs rightly, but its differences are about as far off as the measured ones are large. Against films' etch rates it's 27 kJ/mol (30%) off for Si, Ge and their compounds, and 44 (54%) too low for metals' oxides. It orders only 24 of 35 clear pairs of films rightly, and wrongly makes nitride faster than silica in dilute HF, and Ge slower than Si in H₂O₂.", "Water's own path also runs in such a bath, so a barrier above water's doesn't mean that this etchant slows the step."], "members": [{"member": "SiF₂–O in the ring SiF₂O(SiH₂O)", "ωB97M-V": 36.1, "PBE0-D3(BJ)": 37.0, "r²SCAN-D4": 33.0, "LC-ωPBE-D3(BJ)": 38.5, "CCSD(T)": 37.8, "ωB97M-V in C-PCM": 41.0}, {"member": "SiF₂–O in the ring SiF₂O(SiH₂O)₂", "ωB97M-V": 28.1, "PBE0-D3(BJ)": 32.7, "r²SCAN-D4": 25.0, "LC-ωPBE-D3(BJ)": 32.4, "ωB97M-V in C-PCM": 29.1}, {"member": "SiF₂–O in the ring SiF₂O(SiH₂O)₃", "ωB97M-V": 36.2, "PBE0-D3(BJ)": 43.7, "r²SCAN-D4": 34.3, "LC-ωPBE-D3(BJ)": 42.1, "ωB97M-V in C-PCM": 33.6}, {"member": "SiF₂–O in the ring SiF₂O(SiH₂O)₄", "ωB97M-V": 36.0, "PBE0-D3(BJ)": 41.4, "r²SCAN-D4": 33.2, "LC-ωPBE-D3(BJ)": 42.3, "ωB97M-V in C-PCM": 40.3}], "agreement": {"margin": 4.0, "all methods": {"on_each_member's_sign": {"agree": 4, "disagree": 0}, "on_each_pair's_order": {"agree": 3, "disagree": 1, "too_close_to_tell": 2}}, "PBE0-D3(BJ) against ωB97M-V": {"on_each_member's_sign": {"agree": 4, "disagree": 0}, "on_each_pair's_order": {"agree": 3, "disagree": 0, "too_close_to_tell": 3}, "mean_difference": 4.6, "mean_absolute_difference_as_percent_of_the_mean_size": 13.5, "mean_absolute_difference_in_changes_between_members_as_percent_of_their_mean_size": 84.4}, "r²SCAN-D4 against ωB97M-V": {"on_each_member's_sign": {"agree": 4, "disagree": 0}, "on_each_pair's_order": {"agree": 3, "disagree": 0, "too_close_to_tell": 3}, "mean_difference": -2.73, "mean_absolute_difference_as_percent_of_the_mean_size": 8.0, "mean_absolute_difference_in_changes_between_members_as_percent_of_their_mean_size": 16.0}, "LC-ωPBE-D3(BJ) against ωB97M-V": {"on_each_member's_sign": {"agree": 4, "disagree": 0}, "on_each_pair's_order": {"agree": 3, "disagree": 0, "too_close_to_tell": 3}, "mean_difference": 4.72, "mean_absolute_difference_as_percent_of_the_mean_size": 13.9, "mean_absolute_difference_in_changes_between_members_as_percent_of_their_mean_size": 54.5}, "ωB97M-V in C-PCM against ωB97M-V": {"on_each_member's_sign": {"agree": 4, "disagree": 0}, "on_each_pair's_order": {"agree": 3, "disagree": 0, "too_close_to_tell": 3}, "mean_difference": 1.9, "mean_absolute_difference_as_percent_of_the_mean_size": 9.4, "mean_absolute_difference_in_changes_between_members_as_percent_of_their_mean_size": 105.7}}}]}